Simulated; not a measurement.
{"material": "amorphous Si₆₉Al₃₁ oxynitride with 37% N", "family": "silicate, aluminate and oxynitride glasses", "design": {"Al": 31, "Mg": 0, "Sr": 0, "La": 0, "Y": 0, "Sc": 0, "Ta": 0, "Ti": 0, "nitrogen": 37}, "nominal_atomic_percent": {"Si": 26.98, "Al": 12.12, "O": 38.36, "N": 22.53}, "method": "One small cell of this glass, which a learned potential quenched from the melt. r²SCAN in the DFT code relaxed the atoms without spin, in a cell whose volume the potential had set, and HSE06 was run on the result. A gap lies between a cell's highest filled and lowest empty levels at Γ, so tail and defect states count. The formation energy is from the elements' crystals and O₂ and N₂ molecules, with no correction. The quench is many orders of magnitude faster than any real melt's, and the glass has no hydrogen or pores, so a deposited film may be denser or lighter. This composition may crystallise, unmix or lose nitrogen when it is really melted.", "check_against_measurements": "None of these values has been checked against measurements.", "atoms_in_the_cell": {"Al": 10, "N": 18, "O": 30, "Si": 21}, "shows_crystalline_order": false, "formation_energy_ev_per_atom": -2.212, "r2scan_gap_ev": 3.946, "hse06_gap_ev": 4.892, "relaxation": {"converged": true, "steps": 14, "energy_change_ev": -0.243, "largest_force_left_ev_per_angstrom": 0.044}, "structure_from_the_learned_potential": {"cubic_cell_side_angstrom": 9.867, "positions_angstrom": {"Al": [[6.221, 8.881, 3.43], [8.15, 1.745, 7.987], [0.217, 2.516, 5.984], [2.71, 6.547, 6.063], [0.272, 3.498, 3.144], [0.706, 3.368, 0.428], [5.195, 4.113, 5.284], [3.311, 0.734, 2.78], [2.815, 2.342, 5.099], [9.344, 4.515, 8.119]], "N": [[7.477, 8.98, 4.798], [6.756, 4.655, 5.96], [9.239, 9.245, 1.291], [0.306, 8.532, 5.668], [9.003, 1.091, 6.477], [7.889, 5.767, 8.632], [6.706, 7.218, 6.94], [4.501, 3.485, 0.695], [9.362, 4.104, 6.423], [1.209, 4.466, 1.921], [0.581, 7.179, 3.014], [3.899, 1.462, 8.361], [8.521, 6.41, 4.987], [1.289, 7.013, 0.7], [1.893, 7.066, 7.67], [4.406, 2.696, 5.908], [9.472, 2.227, 1.78], [5.854, 7.122, 4.006]], "O": [[5.891, 5.793, 0.695], [1.361, 6.011, 5.141], [9.321, 8.13, 8.129], [4.59, 9.558, 3.633], [1.683, 0.459, 2.258], [4.032, 5.524, 5.259], [4.902, 0.125, 6.309], [2.003, 2.202, 9.616], [6.577, 9.336, 1.843], [3.797, 2.447, 3.227], [3.296, 6.305, 2.74], [1.803, 2.257, 6.814], [5.217, 4.507, 3.37], [1.508, 9.783, 7.984], [6.481, 2.444, 2.294], [4.067, 0.927, 1.195], [7.193, 8.565, 9.304], [9.255, 2.887, 8.863], [7.836, 4.051, 0.819], [6.465, 1.914, 7.662], [2.725, 0.625, 4.746], [0.95, 4.836, 9.037], [9.416, 0.582, 3.832], [3.349, 5.784, 9.594], [8.595, 3.921, 3.867], [5.3, 4.915, 8.191], [7.615, 1.253, 0.164], [1.211, 2.835, 4.487], [3.385, 8.018, 5.5], [8.383, 6.698, 1.221]], "Si": [[0.217, 7.065, 4.685], [7.109, 7.368, 5.218], [8.341, 4.724, 5.252], [7.492, 5.592, 0.485], [6.567, 5.536, 7.377], [1.853, 6.255, 9.162], [1.712, 6.078, 2.187], [7.823, 7.578, 8.191], [4.563, 6.08, 3.74], [0.106, 0.607, 2.306], [0.854, 8.404, 7.313], [4.719, 4.988, 9.728], [7.813, 2.495, 1.328], [4.995, 3.161, 2.351], [2.216, 1.364, 8.098], [8.939, 9.763, 5.253], [9.756, 7.61, 1.512], [3.916, 9.454, 5.164], [5.017, 1.611, 7.045], [3.762, 2.02, 0.092], [7.632, 9.502, 0.693]]}}, "structure_relaxed_by_dft": {"cubic_cell_side_angstrom": 9.867, "positions_angstrom": {"Al": [[6.224, 8.816, 3.449], [8.227, 2.172, 7.515], [0.311, 2.468, 5.888], [2.686, 6.571, 6.069], [0.266, 3.511, 3.11], [0.695, 3.346, 0.417], [5.157, 4.13, 5.333], [3.339, 0.689, 2.73], [2.879, 2.35, 4.97], [9.356, 4.548, 8.153]], "N": [[7.528, 8.925, 4.771], [6.708, 4.686, 5.981], [9.221, 9.238, 1.296], [0.329, 8.488, 5.658], [9.063, 1.096, 6.331], [7.879, 5.772, 8.651], [6.724, 7.227, 6.955], [4.507, 3.495, 0.717], [9.117, 3.839, 6.536], [1.219, 4.458, 1.895], [0.556, 7.127, 3.041], [3.931, 1.527, 8.338], [8.542, 6.343, 5.07], [1.3, 7.031, 0.725], [1.921, 7.112, 7.682], [4.422, 2.661, 5.857], [9.475, 2.239, 1.806], [5.844, 7.088, 4.057]], "O": [[5.888, 5.829, 0.712], [1.328, 5.932, 5.208], [9.35, 8.098, 8.133], [4.612, 9.562, 3.641], [1.713, 0.466, 2.178], [3.989, 5.521, 5.312], [4.887, 0.099, 6.32], [2.026, 2.198, 9.618], [6.547, 9.133, 1.834], [3.754, 2.426, 3.197], [3.272, 6.302, 2.78], [1.828, 2.316, 6.81], [5.146, 4.512, 3.425], [1.531, 9.822, 7.944], [6.461, 2.49, 2.431], [4.109, 0.919, 1.16], [7.191, 8.613, 9.287], [9.247, 2.927, 8.914], [7.782, 4.052, 0.897], [6.515, 1.967, 7.567], [2.713, 0.618, 4.723], [0.973, 4.879, 9.003], [9.495, 0.529, 3.787], [3.342, 5.776, 9.624], [8.627, 3.896, 3.915], [5.285, 4.939, 8.22], [7.466, 1.255, 0.382], [1.26, 2.901, 4.448], [3.351, 8.005, 5.4], [8.406, 6.678, 1.231]], "Si": [[0.22, 7.009, 4.719], [7.127, 7.333, 5.234], [8.287, 4.671, 5.285], [7.49, 5.587, 0.514], [6.548, 5.567, 7.404], [1.865, 6.306, 9.172], [1.701, 6.077, 2.183], [7.829, 7.609, 8.21], [4.521, 6.098, 3.796], [0.134, 0.605, 2.258], [0.865, 8.438, 7.303], [4.723, 5.006, 9.764], [7.781, 2.492, 1.413], [4.976, 3.18, 2.39], [2.237, 1.405, 8.077], [8.995, 9.719, 5.192], [9.757, 7.618, 1.535], [3.9, 9.454, 5.15], [5.049, 1.601, 7.013], [3.791, 2.025, 0.081], [7.595, 9.512, 0.727]]}}, "run_times": ["a learned potential's quench at 7 K/ps in LAMMPS, 4 melts to a run, 4 runs (399 to 404 atoms): 3,600 to 4,144 s each on 4 vCPUs (AMD EPYC).", "a learned potential's quench of 6 small cells in LAMMPS (79 atoms): 227 s on 4 vCPUs (AMD EPYC).", "r²SCAN relaxation, 6 runs (77 to 79 atoms): 15 to 54 s each on 16 vCPUs (AMD EPYC, Intel Xeon).", "r²SCAN single point, 6 runs (77 to 79 atoms): 5 to 14 s each on 16 vCPUs (AMD EPYC, Intel Xeon).", "HSE06 single point, 6 runs (77 to 79 atoms): 11 to 26 s each on 16 vCPUs (AMD EPYC, Intel Xeon)."]}